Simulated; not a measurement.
{"series": "The wires of OsAl (CsCl type) along [110]", "what_changes": "the diameter, and with it the cross-section's shape and any surplus element", "about": "These values are gathered from the members' own records, and the series may have further members that aren't given here. A pair of members is compared in the methods that have both. The methods disagree on it if two put it in opposite orders, each by more than any stated margin, and it's otherwise too close to tell if one is within that margin. Signs are counted likewise. A percentage is null where the mean size is within the margin. Agreement between methods doesn't show that they're right.", "quantities": [{"quantity": "the ballistic conductance per area along [110], in 1/(fΩ m²)", "methods_and_checks": [{"for": ["0.45 nm, of Al3Os2"], "about": "Plane-wave DFT in VASP, for perfect, free-standing cuts through the crystal, relaxed in r²SCAN in their shortest repeat, and scaled to each other method's lattice. Sizes are nominal. The ballistic conductance counts the open channels at 300 K, and isn't a resistivity. It hasn't been checked against measurements."}, {"for": ["0.57 nm, of Al4Os4", "0.80 nm, of Al8Os8", "0.99 nm, of Al12Os12", "1.21 nm, of Al18Os18"], "about": "Plane-wave DFT in VASP, for perfect, free-standing cuts through the crystal, relaxed in r²SCAN in their shortest repeat, and scaled to each other method's lattice. PBEsol+SOC has spin–orbit coupling. Sizes are nominal. The ballistic conductance counts the open channels at 300 K, and isn't a resistivity. It hasn't been checked against measurements."}], "members": [{"member": "0.45 nm, of Al3Os2", "note": "An atom moved by 0.9 Å from the ideal cut, so this has partly rebuilt itself, and may no longer have the named faces or the crystal's packing. It has moments in r²SCAN, unlike the bulk in these runs. r²SCAN tends to overestimate a metal's moments, so they may be too large or spurious.", "r²SCAN": 0.485, "PBEsol": 1.39, "RPBE": 1.31}, {"member": "0.57 nm, of Al4Os4", "note": "An atom moved by 0.7 Å from the ideal cut, so this has partly rebuilt itself, and may no longer have the named faces or the crystal's packing. In r²SCAN and RPBE it has a gap, so only thermal carriers conduct, and their number is very unsure, as these functionals usually underestimate gaps. The work function is then counted from within that gap. In PBEsol and PBEsol+SOC the conductance changes by over half within 0.1 eV of the chemical potential, so a small error in the levels would move it much.", "r²SCAN": 0.124, "PBEsol": 0.332, "RPBE": 0.196, "PBEsol+SOC": 0.314}, {"member": "0.80 nm, of Al8Os8", "note": "An atom moved by 0.8 Å from the ideal cut, so this has partly rebuilt itself, and may no longer have the named faces or the crystal's packing. It has moments in r²SCAN, unlike the bulk in these runs. r²SCAN tends to overestimate a metal's moments, so they may be too large or spurious. The methods differ by over half on the largest moment, which is part of their spread. Its moments gain only 30 meV, on few k-points, and weren't checked on denser ones, which removed some such gains in other wires. PBEsol's state has some spin, which PBEsol+SOC leaves out, so their difference needn't have the size, or even the sign, of spin–orbit coupling's own effect.", "r²SCAN": 0.655, "PBEsol": 0.806, "RPBE": 0.673, "PBEsol+SOC": 0.737}, {"member": "0.99 nm, of Al12Os12", "note": "An atom moved by 0.6 Å from the ideal cut, so this has partly rebuilt itself, and may no longer have the named faces or the crystal's packing. In r²SCAN, PBEsol, RPBE and PBEsol+SOC the conductance changes by over half within 0.1 eV of the chemical potential, so a small error in the levels would move it much.", "r²SCAN": 0.135, "PBEsol": 0.178, "RPBE": 0.171, "PBEsol+SOC": 0.141}, {"member": "1.21 nm, of Al18Os18", "note": "It has moments in r²SCAN, unlike the bulk in these runs. r²SCAN tends to overestimate a metal's moments, so they may be too large or spurious. The methods differ by over half on the largest moment, which is part of their spread. PBEsol's state has some spin, which PBEsol+SOC leaves out, so their difference needn't have the size, or even the sign, of spin–orbit coupling's own effect.", "r²SCAN": 0.314, "PBEsol": 0.389, "RPBE": 0.347, "PBEsol+SOC": 0.369}], "agreement": {"margin": 0.04, "all methods": {"on_each_member's_sign": {"agree": 5, "disagree": 0}, "on_each_pair's_order": {"agree": 8, "disagree": 1, "too_close_to_tell": 1}}, "PBEsol against r²SCAN": {"on_each_member's_sign": {"agree": 5, "disagree": 0}, "on_each_pair's_order": {"agree": 8, "disagree": 1, "too_close_to_tell": 1}, "mean_difference": 0.276, "mean_absolute_difference_as_percent_of_the_mean_size": 80.7, "mean_absolute_difference_in_changes_between_members_as_percent_of_their_mean_size": 131.5}, "RPBE against r²SCAN": {"on_each_member's_sign": {"agree": 5, "disagree": 0}, "on_each_pair's_order": {"agree": 8, "disagree": 1, "too_close_to_tell": 1}, "mean_difference": 0.197, "mean_absolute_difference_as_percent_of_the_mean_size": 57.4, "mean_absolute_difference_in_changes_between_members_as_percent_of_their_mean_size": 117.1}, "PBEsol+SOC against r²SCAN": {"on_each_member's_sign": {"agree": 4, "disagree": 0}, "on_each_pair's_order": {"agree": 5, "disagree": 0, "too_close_to_tell": 1}, "mean_difference": 0.0832, "mean_absolute_difference_as_percent_of_the_mean_size": 27.1, "mean_absolute_difference_in_changes_between_members_as_percent_of_their_mean_size": 32.7}}}, {"quantity": "the excess energy over the bulk and any surplus element, for the nominal surface, in J/m²", "methods_and_checks": [{"for": ["0.45 nm, of Al3Os2"], "about": "Plane-wave DFT in VASP, for perfect, free-standing cuts through the crystal, relaxed in r²SCAN in their shortest repeat, and scaled to each other method's lattice. Sizes are nominal. The ballistic conductance counts the open channels at 300 K, and isn't a resistivity. It hasn't been checked against measurements."}, {"for": ["0.57 nm, of Al4Os4", "0.80 nm, of Al8Os8", "0.99 nm, of Al12Os12", "1.21 nm, of Al18Os18"], "about": "Plane-wave DFT in VASP, for perfect, free-standing cuts through the crystal, relaxed in r²SCAN in their shortest repeat, and scaled to each other method's lattice. PBEsol+SOC has spin–orbit coupling. Sizes are nominal. The ballistic conductance counts the open channels at 300 K, and isn't a resistivity. It hasn't been checked against measurements."}], "members": [{"member": "0.45 nm, of Al3Os2", "note": "An atom moved by 0.9 Å from the ideal cut, so this has partly rebuilt itself, and may no longer have the named faces or the crystal's packing. It has moments in r²SCAN, unlike the bulk in these runs. r²SCAN tends to overestimate a metal's moments, so they may be too large or spurious.", "r²SCAN": 2.39, "PBEsol": 2.45, "RPBE": 1.98}, {"member": "0.57 nm, of Al4Os4", "note": "An atom moved by 0.7 Å from the ideal cut, so this has partly rebuilt itself, and may no longer have the named faces or the crystal's packing. In r²SCAN and RPBE it has a gap, so only thermal carriers conduct, and their number is very unsure, as these functionals usually underestimate gaps. The work function is then counted from within that gap. In PBEsol and PBEsol+SOC the conductance changes by over half within 0.1 eV of the chemical potential, so a small error in the levels would move it much.", "r²SCAN": 2.77, "PBEsol": 2.8, "RPBE": 2.33}, {"member": "0.80 nm, of Al8Os8", "note": "An atom moved by 0.8 Å from the ideal cut, so this has partly rebuilt itself, and may no longer have the named faces or the crystal's packing. It has moments in r²SCAN, unlike the bulk in these runs. r²SCAN tends to overestimate a metal's moments, so they may be too large or spurious. The methods differ by over half on the largest moment, which is part of their spread. Its moments gain only 30 meV, on few k-points, and weren't checked on denser ones, which removed some such gains in other wires. PBEsol's state has some spin, which PBEsol+SOC leaves out, so their difference needn't have the size, or even the sign, of spin–orbit coupling's own effect.", "r²SCAN": 2.87, "PBEsol": 2.9, "RPBE": 2.41}, {"member": "0.99 nm, of Al12Os12", "note": "An atom moved by 0.6 Å from the ideal cut, so this has partly rebuilt itself, and may no longer have the named faces or the crystal's packing. In r²SCAN, PBEsol, RPBE and PBEsol+SOC the conductance changes by over half within 0.1 eV of the chemical potential, so a small error in the levels would move it much.", "r²SCAN": 2.73, "PBEsol": 2.78, "RPBE": 2.29}, {"member": "1.21 nm, of Al18Os18", "note": "It has moments in r²SCAN, unlike the bulk in these runs. r²SCAN tends to overestimate a metal's moments, so they may be too large or spurious. The methods differ by over half on the largest moment, which is part of their spread. PBEsol's state has some spin, which PBEsol+SOC leaves out, so their difference needn't have the size, or even the sign, of spin–orbit coupling's own effect.", "r²SCAN": 2.99, "PBEsol": 3.06, "RPBE": 2.55}], "agreement": {"margin": 0.03, "all methods": {"on_each_member's_sign": {"agree": 5, "disagree": 0}, "on_each_pair's_order": {"agree": 9, "disagree": 0, "too_close_to_tell": 1}}, "PBEsol against r²SCAN": {"on_each_member's_sign": {"agree": 5, "disagree": 0}, "on_each_pair's_order": {"agree": 9, "disagree": 0, "too_close_to_tell": 1}, "mean_difference": 0.048, "mean_absolute_difference_as_percent_of_the_mean_size": 1.7, "mean_absolute_difference_in_changes_between_members_as_percent_of_their_mean_size": 8.2}, "RPBE against r²SCAN": {"on_each_member's_sign": {"agree": 5, "disagree": 0}, "on_each_pair's_order": {"agree": 10, "disagree": 0}, "mean_difference": -0.438, "mean_absolute_difference_as_percent_of_the_mean_size": 15.9, "mean_absolute_difference_in_changes_between_members_as_percent_of_their_mean_size": 7.5}}}]}